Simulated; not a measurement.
{"material": "P-3m1 SrMg₂Bi₂(0001) on P2₁/c NdS₂(100)", "family": "junctions of semiconductors and insulators", "design": {"substrate": "NdS2", "film": "SrMg2Bi2", "fit": 1}, "method": "One abrupt interface between two stoichiometric slabs in vacuum, at 0 K, with the film strained to the substrate. Indices are on the axes of each space group's standard setting. Each crystal was relaxed beforehand in r²SCAN+rVV10 in VASP. The learned potential PET-MAD ranked its faces and endings, and with D3 chose the arrangement, and but for magnetic metals and some other magnets set the film's thinning and inner displacements and each slab's far face, which DFT holds as they are. r²SCAN+rVV10 in our DFT code (PAW, 480 eV, dipole correction) relaxed up to 6 Å on each side of the interface, and the same atoms of each slab alone, for up to three pairs of endings. The values are those of the pair with the highest work of separation less the cost of its two cuts, which is the potential's less what the bare slabs gain in DFT. Band edges are those of the unstrained bulk crystals in HSE06, plus any spin–orbit shift, lined up by the atoms' potentials in each slab's middle, and followed to the interface along any field there. The spin–orbit shifts of SrMg₂Bi₂ are HSE06's own, on that build. They're how far the whole zone's edges move, against the mean potential, when the coupling is turned on. The spin–orbit shifts of NdS₂ are from r²SCAN in VASP.", "check_against_measurements": {"summary": "The valence offsets were compared with published measurements on 103 pairs, whatever face was measured, and the conduction offsets on 40, many of them derived from measured gaps. They were 0.91 and 0.93 eV off (root mean square). Half of the valence offsets were within 0.38 eV, but 19 missed by over 1 eV, and the worst by 3.9 eV. Sorted afterwards, those with a face that is said to be made neutral by a partly filled plane, or with a warning of a field, did no better than predicting no change, and those with a gap of over 6 eV were about 1.2 eV off. The work and the dipole are unchecked. About a fifth of the library was added after this comparison: most of its magnets, ordered alloys and semimetals, every crystal of over 24 atoms, and those with Pr, Nd or a noble gas.", "properties": {"valence offset": {"bar": "missed, with a mean error in a change of 0.92 eV, against a bar of 0.35 and 1.76 for predicting no change", "least_change_taken_as_resolved": "0.95 eV"}, "conduction offset": {"bar": "missed, with a mean error in a change of 0.70 eV, against a bar of 0.35 and 1.42 for predicting no change", "least_change_taken_as_resolved": "0.95 eV"}}}, "warnings": ["The 4f electrons of Nd are held in the core, as for a trivalent atom, by pslibrary's PAW files with an added f projector that was set by agreement with VASP.", "In real NdS₂, 4f levels can lie inside this gap, which may then be narrower, and neither code has them.", "Nothing tests how far the two crystals would react in time, or whether this interface could be grown. Other faces, endings or oxygen contents can give very different values."], "caution": "Some of these results are doubtful; see the notes after them.", "substrate": {"formula": "NdS2", "space_group": "P2_1/c", "lattice_lengths_A": [8.099, 4.035, 8.038], "face": "(100)", "cells_in_the_ending": 1, "outer_planes_before_relaxing": "S₂, Nd₂ at 0.7 Å, S₄ at 3.0 Å", "on_the_relaxed_bare_face": "each element's outermost atom lies at a depth of 0.0 Å for S and 0.8 Å for Nd", "hse06_gap_eV": 1.02, "r2scan_rvv10_gap_without_spin_orbit_coupling_eV": 0.57, "spin_orbit_coupling_included": true, "bare_ionisation_energy_eV": 6.01, "bare_electron_affinity_eV": 4.99}, "film": {"formula": "SrMg2Bi2", "space_group": "P-3m1", "lattice_lengths_A": [4.796, 4.796, 7.939], "face": "(0001)", "cells_in_the_ending": 1, "outer_planes_before_relaxing": "Mg, Bi at 1.0 Å, Sr at 3.0 Å", "on_the_relaxed_bare_face": "each element's outermost atom lies at a depth of 0.0 Å for Mg, 0.7 Å for Bi and 2.9 Å for Sr", "note": "The lattice lengths are the unstrained crystal's, and the bare levels the strained film's.", "hse06_gap_eV": 0.48, "r2scan_rvv10_gap_without_spin_orbit_coupling_eV": 1.14, "spin_orbit_coupling_included": true, "bare_ionisation_energy_eV": 2.98, "bare_electron_affinity_eV": 2.5}, "fit": "7 cells of SrMg₂Bi₂(0001) on 4 of NdS₂(100), with [1-100] along [010], in 129.7 Å² and 249 atoms; the film is strained by −2.8% and −4.2% in the plane and +2.5% along its normal", "values": {"valence_offset_eV": null, "conduction_offset_eV": null, "work_of_separation_J_per_m2": 0.85, "shortest_distance_across_A": 2.48, "interface_dipole_eV": null, "alignment": null}, "standard_errors": {"valence_offset_eV": null, "conduction_offset_eV": null, "interface_dipole_eV": null}, "definitions": {"valence_offset_eV": "The film's valence edge less the substrate's.", "conduction_offset_eV": "The film's conduction edge less the substrate's.", "work_of_separation_J_per_m2": "The energy to part the interface into two relaxed slabs, with the film still strained.", "shortest_distance_across_A": "The shortest distance between an atom of the substrate and one of the film.", "interface_dipole_eV": "How far joining raises the film's levels against the substrate's, from where a common vacuum level puts them.", "standard_errors": "Rough allowances for tied endings, a field in a slab, charge in r²SCAN's bands or a semimetal's gap on the k-mesh. They aren't statistical, and leave out the method's own error."}, "search": ["the learned potential PET-MAD, with D3's dispersion, relaxed 32 placings, and has a work of separation of 0.96 J/m² for this one", "NdS₂ ends, before relaxing and in one cell of its face, in S₂, Nd₂ at 0.7 Å, S₄ at 3.0 Å", "SrMg₂Bi₂ ends, before relaxing and in one cell of its face, in Mg, Bi at 1.0 Å, Sr at 3.0 Å", "the potential has no spin, and was given La in place of Nd"], "other_endings": [], "bonding": "shortest distance across 2.48 Å (Mg–S, the film's atom first); contacts within 1.17 times their covalent radii and 0.7 Å of both atoms' shortest: Mg–S 5.4 per nm² at 2.48–2.68 Å", "structure": {"cell_A": [[-8.07, 0.0, 0.0], [-4.035, -16.076, 0.0], [0.0, 0.0, 60.48]], "symbols": "S S Nd Nd S S S S Nd Nd S S S S Nd Nd S S S S Nd Nd S S S S Nd Nd S S S S Nd Nd S S S S Nd Nd S S S S Nd Nd S S S S Nd Nd S S S S Nd Nd S S S S Nd Nd S S S S Nd Nd S S S S Nd Nd S S S S Nd Nd S S S S Nd Nd S S S S Nd Nd S S S S Nd Nd S S S S Nd Nd S S S S Nd Nd S S S S Nd Nd S S S S Nd Nd S S S S Nd Nd S S S S Nd Nd S S S S Nd Nd S S Mg Bi Sr Bi Mg Mg Bi Sr Bi Mg Mg Bi Sr Bi Mg Mg Bi Sr Bi Mg Mg Bi Sr Bi Mg Mg Bi Sr Bi Mg Mg Bi Sr Bi Mg Mg Bi Sr Bi Mg Mg Bi Sr Bi Mg Mg Bi Sr Bi Mg Mg Bi Sr Bi Mg Mg Bi Sr Bi Mg Mg Bi Sr Bi Mg Mg Bi Sr Bi Mg Mg Bi Sr Bi Mg Mg Bi Sr Bi Mg Mg Bi Sr Bi Mg Mg Bi Sr Bi Mg Mg Bi Sr Bi Mg Mg Bi Sr Bi Mg Mg Bi Sr Bi Mg", "substrate_atoms": 144, "positions_from_the_learned_potential_A": [[-7.0, -7.02, 6.67], [-7.13, -3.0, 6.67], [-4.87, -5.07, 7.5], [-5.22, -1.05, 7.5], [-6.67, -4.88, 9.74], [-7.45, -0.86, 9.74], [-5.43, -3.17, 9.79], [-4.66, -7.19, 9.79], [-7.22, -2.98, 12.05], [-6.9, -7.0, 12.05], [-5.09, -1.01, 12.79], [-5.0, -5.03, 12.79], [-7.02, -7.03, 14.95], [-7.11, -3.02, 14.95], [-4.89, -5.06, 15.69], [-5.2, -1.05, 15.69], [-6.68, -4.88, 17.9], [-7.44, -0.87, 17.9], [-5.43, -3.16, 17.94], [-4.66, -7.18, 17.94], [-7.22, -2.98, 20.15], [-6.9, -7.0, 20.15], [-5.09, -1.01, 20.89], [-5.0, -5.03, 20.89], [-7.02, -7.03, 23.05], [-7.11, -3.01, 23.05], [-4.89, -5.06, 23.79], [-5.2, -1.04, 23.79], [-6.67, -4.88, 26.09], [-7.46, -0.85, 26.06], [-5.43, -3.14, 26.09], [-4.68, -7.14, 26.14], [-7.19, -2.94, 28.33], [-6.89, -6.94, 28.32], [-5.14, -1.0, 29.12], [-5.02, -4.83, 29.24], [-2.96, -7.02, 6.67], [-3.09, -3.0, 6.67], [-8.9, -5.07, 7.5], [-1.18, -1.05, 7.5], [-2.64, -4.88, 9.74], [-3.42, -0.86, 9.74], [-1.39, -3.17, 9.79], [-8.69, -7.19, 9.79], [-3.18, -2.98, 12.05], [-2.87, -7.0, 12.05], [-1.05, -1.01, 12.79], [-9.03, -5.03, 12.79], [-2.98, -7.03, 14.95], [-3.07, -3.02, 14.95], [-8.92, -5.06, 15.69], [-1.17, -1.05, 15.69], [-2.64, -4.88, 17.9], [-3.41, -0.87, 17.9], [-1.39, -3.16, 17.94], [-8.7, -7.18, 17.94], [-3.18, -2.98, 20.15], [-2.87, -7.0, 20.15], [-1.05, -1.01, 20.89], [-9.03, -5.03, 20.89], [-2.98, -7.03, 23.05], [-3.07, -3.01, 23.05], [-8.92, -5.06, 23.79], [-1.17, -1.04, 23.79], [-2.64, -4.88, 26.09], [-3.4, -0.84, 26.04], [-1.35, -3.16, 26.1], [-8.71, -7.18, 26.16], [-3.22, -2.9, 28.2], [-2.87, -6.94, 28.32], [-1.06, -0.97, 29.11], [-9.01, -5.03, 29.16], [-7.0, -15.06, 6.67], [-7.13, -11.04, 6.67], [-4.87, -13.1, 7.5], [-5.22, -9.08, 7.5], [-6.67, -12.92, 9.74], [-7.45, -8.9, 9.74], [-5.43, -11.21, 9.79], [-4.66, -15.22, 9.79], [-7.22, -11.02, 12.05], [-6.9, -15.04, 12.05], [-5.09, -9.05, 12.79], [-5.0, -13.07, 12.79], [-7.02, -15.07, 14.95], [-7.11, -11.05, 14.95], [-4.89, -13.1, 15.69], [-5.2, -9.08, 15.69], [-6.68, -12.92, 17.9], [-7.44, -8.9, 17.9], [-5.43, -11.2, 17.94], [-4.66, -15.22, 17.94], [-7.22, -11.02, 20.15], [-6.9, -15.04, 20.15], [-5.09, -9.05, 20.89], [-5.0, -13.07, 20.89], [-7.02, -15.07, 23.05], [-7.11, -11.05, 23.05], [-4.89, -13.1, 23.79], [-5.2, -9.08, 23.79], [-6.67, -12.89, 26.08], [-7.44, -8.9, 26.13], [-5.41, -11.16, 26.14], [-4.66, -15.19, 26.1], [-7.22, -11.04, 28.32], [-6.91, -15.03, 28.23], [-5.06, -8.91, 29.23], [-5.01, -12.99, 29.17], [-11.03, -15.06, 6.67], [-3.09, -11.04, 6.67], [-8.9, -13.1, 7.5], [-9.25, -9.08, 7.5], [-10.71, -12.92, 9.74], [-3.42, -8.9, 9.74], [-9.46, -11.21, 9.79], [-8.69, -15.22, 9.79], [-3.18, -11.02, 12.05], [-10.94, -15.04, 12.05], [-9.12, -9.05, 12.79], [-9.03, -13.07, 12.79], [-11.05, -15.07, 14.95], [-3.07, -11.05, 14.95], [-8.92, -13.1, 15.69], [-9.24, -9.08, 15.69], [-10.71, -12.92, 17.9], [-3.41, -8.9, 17.9], [-9.46, -11.2, 17.94], [-8.7, -15.22, 17.94], [-3.18, -11.02, 20.15], [-10.94, -15.04, 20.15], [-9.12, -9.05, 20.89], [-9.03, -13.07, 20.89], [-11.05, -15.07, 23.05], [-3.07, -11.05, 23.05], [-8.92, -13.1, 23.79], [-9.24, -9.08, 23.79], [-10.71, -12.91, 26.12], [-3.43, -8.88, 26.12], [-9.45, -11.19, 26.17], [-8.72, -15.2, 26.08], [-3.19, -10.96, 28.33], [-10.95, -15.04, 28.32], [-9.13, -9.1, 29.23], [-8.97, -13.21, 29.24], [-7.37, -3.24, 53.81], [-0.65, -0.95, 53.09], [-6.03, -0.95, 50.92], [-7.39, -3.24, 48.84], [-0.68, -0.95, 47.81], [-7.38, -3.24, 45.86], [-0.67, -0.95, 44.84], [-6.05, -0.95, 42.77], [-7.39, -3.24, 40.7], [-0.68, -0.95, 39.68], [-7.38, -3.24, 37.73], [-0.67, -0.95, 36.7], [-6.05, -0.95, 34.59], [-7.41, -3.17, 32.52], [-0.82, -0.94, 31.57], [-3.33, -5.54, 53.81], [-4.69, -3.25, 53.09], [-2.0, -3.24, 50.92], [-3.36, -5.54, 48.84], [-4.71, -3.24, 47.81], [-3.35, -5.54, 45.86], [-4.7, -3.24, 44.84], [-2.01, -3.24, 42.77], [-3.36, -5.54, 40.7], [-4.71, -3.24, 39.68], [-3.35, -5.54, 37.73], [-4.7, -3.24, 36.7], [-2.07, -3.25, 34.48], [-3.39, -5.73, 32.57], [-4.79, -3.49, 31.53], [-3.33, -10.13, 53.81], [-4.69, -7.84, 53.09], [-2.0, -7.84, 50.92], [-3.36, -10.13, 48.84], [-4.71, -7.84, 47.81], [-3.35, -10.13, 45.86], [-4.7, -7.83, 44.84], [-2.01, -7.83, 42.77], [-3.36, -10.13, 40.7], [-4.71, -7.84, 39.68], [-3.35, -10.13, 37.73], [-4.7, -7.83, 36.7], [-2.01, -7.9, 34.59], [-3.38, -10.32, 32.59], [-4.79, -8.11, 31.61], [-7.37, -7.84, 53.81], [-8.72, -5.54, 53.09], [-6.03, -5.54, 50.92], [-7.39, -7.83, 48.84], [-8.75, -5.54, 47.81], [-7.38, -7.83, 45.86], [-8.74, -5.54, 44.84], [-6.05, -5.54, 42.77], [-7.39, -7.83, 40.7], [-8.75, -5.54, 39.68], [-7.38, -7.83, 37.73], [-8.74, -5.54, 36.7], [-6.05, -5.48, 34.59], [-7.39, -7.68, 32.59], [-8.82, -5.42, 31.6], [-11.4, -14.73, 53.81], [-4.69, -12.43, 53.09], [-10.07, -12.43, 50.92], [-11.43, -14.72, 48.84], [-4.71, -12.43, 47.81], [-11.42, -14.72, 45.86], [-4.7, -12.43, 44.84], [-10.08, -12.43, 42.77], [-11.43, -14.72, 40.7], [-4.71, -12.43, 39.68], [-11.42, -14.72, 37.73], [-4.7, -12.43, 36.7], [-10.09, -12.49, 34.6], [-11.42, -14.8, 32.52], [-4.81, -12.58, 31.61], [-7.37, -12.43, 53.81], [-8.72, -10.14, 53.09], [-6.03, -10.13, 50.92], [-7.39, -12.43, 48.84], [-8.75, -10.13, 47.81], [-7.38, -12.43, 45.86], [-8.74, -10.13, 44.84], [-6.05, -10.13, 42.77], [-7.39, -12.43, 40.7], [-8.75, -10.13, 39.68], [-7.38, -12.43, 37.73], [-8.74, -10.13, 36.7], [-6.04, -10.06, 34.61], [-7.43, -12.22, 32.6], [-8.85, -9.87, 31.62], [-3.33, -0.95, 53.81], [-8.72, -14.73, 53.09], [-6.03, -14.73, 50.92], [-3.36, -0.95, 48.84], [-8.75, -14.72, 47.81], [-3.35, -0.94, 45.86], [-8.74, -14.72, 44.84], [-6.05, -14.72, 42.77], [-3.36, -0.95, 40.7], [-8.75, -14.72, 39.68], [-3.35, -0.94, 37.73], [-8.74, -14.72, 36.7], [-6.09, -14.72, 34.49], [-3.5, -0.94, 32.43], [-8.79, -14.46, 31.54]], "relaxed_positions_A": [[-7.0, -7.02, 6.67], [-7.13, -3.0, 6.67], [-4.87, -5.07, 7.5], [-5.22, -1.05, 7.5], [-6.67, -4.88, 9.74], [-7.45, -0.86, 9.74], [-5.43, -3.17, 9.79], [-4.66, -7.19, 9.79], [-7.22, -2.98, 12.05], [-6.9, -7.0, 12.05], [-5.09, -1.01, 12.79], [-5.0, -5.03, 12.79], [-7.02, -7.03, 14.95], [-7.11, -3.02, 14.95], [-4.89, -5.06, 15.69], [-5.2, -1.05, 15.69], [-6.68, -4.88, 17.9], [-7.44, -0.87, 17.9], [-5.43, -3.16, 17.94], [-4.66, -7.18, 17.94], [-7.22, -2.98, 20.15], [-6.9, -7.0, 20.15], [-5.09, -1.01, 20.89], [-5.0, -5.03, 20.89], [-7.02, -7.03, 23.05], [-7.11, -3.01, 23.05], [-4.89, -5.06, 23.79], [-5.2, -1.04, 23.79], [-6.68, -4.89, 26.04], [-7.45, -0.86, 26.02], [-5.44, -3.14, 26.05], [-4.68, -7.14, 26.11], [-7.19, -2.94, 28.29], [-6.9, -6.94, 28.29], [-5.15, -1.01, 29.0], [-5.02, -4.84, 29.11], [-2.96, -7.02, 6.67], [-3.09, -3.0, 6.67], [-8.9, -5.07, 7.5], [-1.18, -1.05, 7.5], [-2.64, -4.88, 9.74], [-3.42, -0.86, 9.74], [-1.39, -3.17, 9.79], [-8.69, -7.19, 9.79], [-3.18, -2.98, 12.05], [-2.87, -7.0, 12.05], [-1.05, -1.01, 12.79], [-9.03, -5.03, 12.79], [-2.98, -7.03, 14.95], [-3.07, -3.02, 14.95], [-8.92, -5.06, 15.69], [-1.17, -1.05, 15.69], [-2.64, -4.88, 17.9], [-3.41, -0.87, 17.9], [-1.39, -3.16, 17.94], [-8.7, -7.18, 17.94], [-3.18, -2.98, 20.15], [-2.87, -7.0, 20.15], [-1.05, -1.01, 20.89], [-9.03, -5.03, 20.89], [-2.98, -7.03, 23.05], [-3.07, -3.01, 23.05], [-8.92, -5.06, 23.79], [-1.17, -1.04, 23.79], [-2.64, -4.88, 26.05], [-3.39, -0.85, 25.99], [-1.35, -3.16, 26.07], [-8.7, -7.18, 26.12], [-3.23, -2.88, 28.14], [-2.87, -6.94, 28.29], [-1.06, -0.98, 29.0], [-9.01, -5.04, 29.05], [-7.0, -15.06, 6.67], [-7.13, -11.04, 6.67], [-4.87, -13.1, 7.5], [-5.22, -9.08, 7.5], [-6.67, -12.92, 9.74], [-7.45, -8.9, 9.74], [-5.43, -11.21, 9.79], [-4.66, -15.22, 9.79], [-7.22, -11.02, 12.05], [-6.9, -15.04, 12.05], [-5.09, -9.05, 12.79], [-5.0, -13.07, 12.79], [-7.02, -15.07, 14.95], [-7.11, -11.05, 14.95], [-4.89, -13.1, 15.69], [-5.2, -9.08, 15.69], [-6.68, -12.92, 17.9], [-7.44, -8.9, 17.9], [-5.43, -11.2, 17.94], [-4.66, -15.22, 17.94], [-7.22, -11.02, 20.15], [-6.9, -15.04, 20.15], [-5.09, -9.05, 20.89], [-5.0, -13.07, 20.89], [-7.02, -15.07, 23.05], [-7.11, -11.05, 23.05], [-4.89, -13.1, 23.79], [-5.2, -9.08, 23.79], [-6.68, -12.9, 26.04], [-7.44, -8.91, 26.08], [-5.42, -11.17, 26.11], [-4.66, -15.19, 26.06], [-7.23, -11.06, 28.29], [-6.91, -15.03, 28.17], [-5.07, -8.92, 29.1], [-5.02, -13.0, 29.04], [-11.03, -15.06, 6.67], [-3.09, -11.04, 6.67], [-8.9, -13.1, 7.5], [-9.25, -9.08, 7.5], [-10.71, -12.92, 9.74], [-3.42, -8.9, 9.74], [-9.46, -11.21, 9.79], [-8.69, -15.22, 9.79], [-3.18, -11.02, 12.05], [-10.94, -15.04, 12.05], [-9.12, -9.05, 12.79], [-9.03, -13.07, 12.79], [-11.05, -15.07, 14.95], [-3.07, -11.05, 14.95], [-8.92, -13.1, 15.69], [-9.24, -9.08, 15.69], [-10.71, -12.92, 17.9], [-3.41, -8.9, 17.9], [-9.46, -11.2, 17.94], [-8.7, -15.22, 17.94], [-3.18, -11.02, 20.15], [-10.94, -15.04, 20.15], [-9.12, -9.05, 20.89], [-9.03, -13.07, 20.89], [-11.05, -15.07, 23.05], [-3.07, -11.05, 23.05], [-8.92, -13.1, 23.79], [-9.24, -9.08, 23.79], [-10.71, -12.93, 26.07], [-3.42, -8.88, 26.07], [-9.46, -11.2, 26.14], [-8.72, -15.2, 26.04], [-3.21, -10.95, 28.3], [-10.95, -15.05, 28.28], [-9.13, -9.09, 29.09], [-8.97, -13.23, 29.11], [-7.34, -3.26, 53.69], [-0.63, -0.96, 52.97], [-6.01, -0.96, 50.8], [-7.37, -3.25, 48.72], [-0.65, -0.96, 47.69], [-7.36, -3.25, 45.74], [-0.64, -0.96, 44.72], [-6.02, -0.96, 42.65], [-7.37, -3.25, 40.58], [-0.65, -0.96, 39.56], [-7.36, -3.25, 37.61], [-0.64, -0.96, 36.58], [-6.04, -0.96, 34.5], [-7.39, -3.18, 32.37], [-0.8, -0.96, 31.46], [-3.31, -5.55, 53.69], [-4.67, -3.26, 52.97], [-1.98, -3.26, 50.8], [-3.33, -5.55, 48.72], [-4.69, -3.25, 47.69], [-3.32, -5.55, 45.74], [-4.68, -3.25, 44.72], [-1.99, -3.25, 42.65], [-3.33, -5.55, 40.58], [-4.69, -3.25, 39.56], [-3.32, -5.55, 37.61], [-4.68, -3.25, 36.58], [-2.03, -3.26, 34.42], [-3.38, -5.76, 32.41], [-4.78, -3.49, 31.42], [-3.31, -10.15, 53.69], [-4.67, -7.85, 52.97], [-1.98, -7.85, 50.8], [-3.33, -10.14, 48.72], [-4.69, -7.85, 47.69], [-3.32, -10.14, 45.74], [-4.68, -7.85, 44.72], [-1.99, -7.85, 42.65], [-3.33, -10.14, 40.58], [-4.69, -7.85, 39.56], [-3.32, -10.14, 37.61], [-4.68, -7.85, 36.58], [-1.99, -7.9, 34.51], [-3.37, -10.33, 32.41], [-4.78, -8.1, 31.49], [-7.34, -7.85, 53.69], [-8.7, -5.56, 52.97], [-6.01, -5.55, 50.8], [-7.37, -7.85, 48.72], [-8.73, -5.55, 47.69], [-7.36, -7.85, 45.74], [-8.72, -5.55, 44.72], [-6.02, -5.55, 42.65], [-7.37, -7.85, 40.58], [-8.73, -5.55, 39.56], [-7.36, -7.85, 37.61], [-8.72, -5.55, 36.58], [-6.03, -5.51, 34.51], [-7.38, -7.68, 32.42], [-8.82, -5.42, 31.49], [-11.38, -14.74, 53.69], [-4.67, -12.45, 52.97], [-10.05, -12.44, 50.8], [-11.4, -14.74, 48.72], [-4.69, -12.44, 47.69], [-11.39, -14.74, 45.74], [-4.68, -12.44, 44.72], [-10.06, -12.44, 42.65], [-11.4, -14.74, 40.58], [-4.69, -12.44, 39.56], [-11.39, -14.74, 37.61], [-4.68, -12.44, 36.58], [-10.07, -12.49, 34.51], [-11.4, -14.82, 32.35], [-4.81, -12.59, 31.49], [-7.34, -12.44, 53.69], [-8.7, -10.15, 52.97], [-6.01, -10.15, 50.8], [-7.37, -12.44, 48.72], [-8.73, -10.14, 47.69], [-7.36, -12.44, 45.74], [-8.72, -10.14, 44.72], [-6.02, -10.14, 42.65], [-7.37, -12.44, 40.58], [-8.73, -10.14, 39.56], [-7.36, -12.44, 37.61], [-8.72, -10.14, 36.58], [-6.03, -10.09, 34.51], [-7.43, -12.21, 32.43], [-8.85, -9.87, 31.49], [-3.31, -0.96, 53.69], [-8.7, -14.74, 52.97], [-6.01, -14.74, 50.8], [-3.33, -0.96, 48.72], [-8.73, -14.74, 47.69], [-3.32, -0.96, 45.74], [-8.72, -14.74, 44.72], [-6.02, -14.74, 42.65], [-3.33, -0.96, 40.58], [-8.73, -14.74, 39.56], [-3.32, -0.96, 37.61], [-8.72, -14.74, 36.58], [-6.06, -14.73, 34.41], [-3.48, -0.96, 32.3], [-8.77, -14.49, 31.42]], "largest_force_eV_per_A": 0.026}, "notes_on_the_results": {"warnings": ["The comparison with measurements had no search of the whole zone, and took every spin–orbit shift from r²SCAN, so it doesn't test how the edges of SrMg₂Bi₂ are found here."], "why_null": "Values of valence_offset_eV, conduction_offset_eV, interface_dipole_eV and alignment that aren't known to be sound are left out."}, "run_times": ["structure search with the learned potential PET-MAD and D3 (249 atoms): 268 s on 16 vCPUs (AMD EPYC).", "r²SCAN+rVV10 potentials and edges of a bulk crystal in our DFT code, 2 runs (5 to 12 atoms): 5 to 9 s each on 16 vCPUs (AMD EPYC).", "HSE06 band edges of a bulk crystal in our DFT code (12 atoms): 29 s on 16 vCPUs (AMD EPYC).", "HSE06 band edges of a bulk crystal in our DFT code (5 atoms): 10 s on 16 vCPUs (AMD EPYC).", "r²SCAN+rVV10 relaxation of a slab in our DFT code, 3 runs (105 to 249 atoms): 73 to 1,719 s each on 16 vCPUs (Intel Xeon).", "r²SCAN+rVV10 single point of a slab in our DFT code (249 atoms): 736 s on 60 vCPUs (Intel Xeon).", "r²SCAN+rVV10 single point of a slab in our DFT code, 2 runs (105 to 144 atoms): 89 to 297 s each on 16 vCPUs (Intel Xeon).", "HSE06 band edges of NdS₂, at listed points and over the zone, in our DFT code (12 atoms): 14 s on 16 vCPUs (AMD EPYC).", "HSE06 band edges of SrMg₂Bi₂, at listed points and over the zone, in our DFT code (5 atoms): 22 s on 16 vCPUs (Intel Xeon).", "HSE06 band edges of SrMg₂Bi₂ over the zone, without and with spin–orbit coupling, each started from r²SCAN, in our DFT code (5 atoms): 219 s on 16 vCPUs (Intel Xeon)."]}